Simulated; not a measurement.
{"formula": "PtSi2", "space_group": "Cmce", "property": "orbital make-up of the electronic states", "method": {"name": "r²SCAN, with Löwdin's projections of the states", "program": "our DFT code", "known_error": "In our tests on 61 crystals, our DFT code and VASP agreed within 0.05 eV on a centre and 1 point on a share nine times in ten, but another choice of orbitals often changes a share by 10 to 60% of itself, and typically moves a centre by 0.1 eV, or by 0.3 for an early metal's d and 0.7 for a metal's p."}, "notes": ["Our DFT code projects the states on free atoms' orbitals, made orthogonal by Löwdin's method, and our own script averages over energy, so counts and shares are approximate.", "A shell's centre is the mean energy of the middle 80% of its filled states, over all its element's atoms, and its marks are the means around their 10% and 90% points. Its count includes its share of the bonds, so a formally empty shell has one too.", "Energies are from the Fermi level, and states are counted down to −12 eV, or −17 for Si 3p. A shell may have gaps between its marks, so its centre is a mean and needn't be a level. Weight in a distant band can pull a mark far out, and the centre too.", "Densities of states are of both spins, and are converged to about 5%, except beside narrow peaks and in dips. Those at the Fermi level are averaged over about 0.1 eV, so beside a steep edge they take in its tail.", "The rest of the states lies in shells that aren't named, such as most elements' outer s, or in no orbital, as between the atoms. Most metals' empty p shells aren't projected on, so their neighbours' counts and shares take in part of that weight.", "These states are calculated without spin–orbit coupling, which would split Pt 5d."], "values": {"filled_shells": {"Pt 5d": {"electrons_per_atom": 8.9, "centre_eV": -5.87, "lower_mark_eV": -8.4, "upper_mark_eV": -3.4}, "Si 3p": {"electrons_per_atom": 2.7, "centre_eV": -5.47, "lower_mark_eV": -10.3, "upper_mark_eV": -1.8}}, "states_at_the_fermi_level_per_eV_per_atom": 0.23, "mean_states_per_eV_per_atom_in_ranges_from_the_fermi_level": {"−1.5 to 0 eV": 0.18, "−0.3 to 0 eV": 0.18, "0 to 0.3 eV": 0.35, "0 to 1.5 eV": 0.44}, "shares_at_the_fermi_level_percent": {"Si 3p": 40, "Pt 5d": 21, "the rest": 38}, "states_at_the_fermi_level_per_eV_per_atom_of_its_element": {"Pt 5d": 0.15, "Si 3p": 0.14}}, "structure": {"cell": {"a": 11.13, "b": 5.775, "c": 5.773}, "sites": [["Pt", "8d", 0.1248, 0, 0], ["Si", "8e", 0.25, 0.2456, 0.25], ["Si", "8f", 0, 0.1464, 0.3531]], "relaxed_in": "r²SCAN", "starting_structure": "a guess, made by putting other elements into a known structure and scaling its cell"}, "ground_state": {"method": "r²SCAN", "program": "our DFT code", "energy_above_hull_meV_per_atom": 130, "magnetic_order": "none"}, "notes_on_the_results": {"notes": ["Within 1.5 eV of the Fermi level the density of states, per eV and atom and averaged over about 0.1 eV, is highest (0.56) at +0.70 eV. Within 1.5 eV of the Fermi level it is lowest (0.13) at −1.05 eV.", "The remaining notes are on the crystal's structure and ground state.", "Another structure of this formula, one built by analogy with a form of NiSi₂, in space group Fm-3m, lies 99 meV per atom below the crystal."]}, "run_times": {"this_property": ["Our DFT code, r²SCAN single point with density of states (12 atoms, 294 k-points, 2,028-point k-mesh for the density of states): 24 s on 16 vCPUs (AMD EPYC)."]}}